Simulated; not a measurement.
{"formula": "K2SiTe3O12", "space_group": "R-3m", "property": "Bader charges", "method": {"name": "r²SCAN, with Bader's analysis of the density", "program": "our DFT code", "known_error": "In our tests on over 100 crystals, our DFT code's and VASP's mean charges of an element differed by 0.01 e in the median, and by about 0.3 e at most, in perchlorates, where our DFT code's match a calculation with all the electrons."}, "notes": ["Sites are numbered by element in the order of the structure's list, and are given only where an element's atoms differ by 0.05 e or more.", "A Bader charge is not an oxidation state: in a salt it's usually smaller, and in an alloy it also counts how the atoms share the space.", "Our own script averages the atoms' charges, and gives any maximum of the density on a bond between two like atoms of a non-metal or metalloid to those atoms.", "The values leave out spin–orbit coupling.", "The remaining notes are on the crystal's structure and ground state.", "The gap in r²SCAN is typically 20 to 30% too narrow, by our tests."], "structure": {"cell": {"a": 7.083, "c": 16.441}, "sites": [["K", "6c", 0, 0, 0.3642], ["Si", "3a", 0, 0, 0], ["Te", "9d", 0.5, 0, 0.5], ["O", "18h", 0.1221, 0.8779, 0.9418], ["O", "18h", 0.132, 0.868, 0.1996]], "relaxed_in": "r²SCAN", "starting_structure": "a guess, made by putting other elements into another crystal's structure, and relaxing or resizing it with learned potentials"}, "values": {"mean_charges_e": {"K": 0.91, "Si": 3.36, "Te": 3.51, "O": -1.31}, "charges_of_unlike_sites_e": {"O1": -1.37, "O2": -1.25}, "mean_basin_volumes_Å3": {"K": 21.2, "Si": 2.5, "Te": 8.3, "O": 14.0}}, "ground_state": {"method": "r²SCAN", "program": "our DFT code", "energy_above_hull_meV_per_atom": 0, "magnetic_order": "none"}, "run_times": {"this_property": ["Our DFT code, r²SCAN single point with Bader charges (18 atoms, 196 k-points): 40 s on 4 vCPUs (Intel Xeon)."]}}